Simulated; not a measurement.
{"property": "nucleation of a metal on a surface: a small cluster, flat against heaped", "metal": "Pt", "atoms": 4, "substrate": "Ru(0001), with a quarter layer of O in hcp hollows (2×2)", "series": ["Pt clusters on Ru(0001), with a quarter layer of O in hcp hollows (2×2), by the number of atoms", "Clusters of 4 atoms on Ru(0001), with a quarter layer of O in hcp hollows (2×2), by the metal", "Clusters of 4 Pt atoms, by the substrate"], "slab": "The slab was cut from the bulk crystal, with 4 atomic layers. The lowest 2 are held at the bulk's places. Its cell has 68 atoms.", "method": "Plane-wave PAW DFT, with a dipole correction, a 3×3 k-mesh and 0.15 eV of Gaussian smearing, from which the energies are extrapolated to none. r²SCAN+rVV10 (cutoff 570 eV) chose the structures. RPBE (510 eV) and PBEsol (510 eV) relaxed those again wherever they give a value, with no wider search. All are on r²SCAN+rVV10's lattice. In the DFT code each final energy had a search for lower electronic states with collinear spins, which doesn't try every magnetic order. There is no spin–orbit, zero-point or thermal term, and no vibrations were calculated. The free atom is in each method's lowest state, which needn't be the real atom's.", "search": "The learned potentials PET-MAD-S v1.6.0 and PET-OMat-S v1.0.0 (with D3) and a third one relaxed 450 random, grown and altered starts, and any that split or came within 4.3 Å of its periodic image was dropped. r²SCAN+rVV10 at 450 eV on a 2×2 k-mesh shifted off Γ began to relax 22 of their low structures, and went on with 7, of which 5 had the full settings. A potential also chose some of the relaxations' steps, but every structure here ends on DFT's own forces (at most 0.06 eV/Å, or 0.08 in the other relaxed methods).", "definitions": "A cluster is heaped if an atom sits on top of others, or stands over 1.2 Å above one and clearly further from the slab, so an upright one counts. Any other is called flat, and can be tilted, puckered or even three-dimensional. Either may be a saddle. One under which a bond of the slab has parted counts apart, as reacted. Reactions, alloying and defects weren't searched for. But for their difference, the energies are of the lower of flat and heaped, and a positive binding is a gain.", "known_errors": "This method missed our own marks against measurements. In r²SCAN+rVV10, dimers' binding on metals had a median error of 47% (0.09 eV; always guessing the measured median gives 34%), too strong in 6 of 14, with the right sign in 10 of 11 changes over 0.1 eV. Lone atoms' binding, nearly all on metals, had a median error of 26% (0.53 eV; always guessing the measured median gives 15%), too strong in 21 of 26, with the right sign in 48 of 62 changes over 0.1 eV. Whether the flat cluster of six is the lower gave the observed wetting in 50 of 59 pairs, and wrongly said 'wets' in 9 and 'does not wet' in 0, while guessing that metals alone are wetted gets 50. No nitride, silica or passivated face was among these. A search of twice the effort from another seed, on 25 random pairs of this sort, ended over 0.1 eV lower for 8 of 129 structures and as much higher for 1 (by at most 1.2 eV, or 11% of that one's binding against free atoms). It found 6 forms that the first hadn't, and missed 3. With a denser mesh (and a metal one layer thicker) or a wider sheet, the binding per atom of 12 clusters of four against free atoms moved by at most 0.09 eV (2%). Heaped less flat moved by at most 0.11 eV (10% of its mean size), but for one case whose new search missed the lowest heap, by 2.0 eV.", "doubts": ["Some of these results are doubtful; see the notes after them."], "energies_eV": {"heaped less flat, for the whole cluster (positive if flat is lower)": {"r²SCAN+rVV10": 0.73, "RPBE": 0.52, "PBEsol": 0.44}, "binding per atom, against lone adatoms": {"r²SCAN+rVV10": 0.37, "RPBE": 0.26, "PBEsol": 0.39}, "binding of the last atom, against a lone adatom": {"r²SCAN+rVV10": 0.51, "RPBE": 0.45, "PBEsol": 0.44}, "energy per atom over the bulk metal": {"r²SCAN+rVV10": 0.85, "RPBE": 0.65, "PBEsol": 0.89}, "binding per atom, against free atoms": {"r²SCAN+rVV10": 5.26, "RPBE": 4.18, "PBEsol": 5.52}, "binding against two clusters, of 2 and 2 atoms": {"r²SCAN+rVV10": 0.97, "RPBE": 0.92, "PBEsol": 0.82}}, "agreement_on_the_sign": {"heaped less flat, for the whole cluster (positive if flat is lower)": "all 3 methods agree", "binding per atom, against lone adatoms": "all 3 methods agree"}, "reacted_over_the_lowest_intact_in_r²SCAN+rVV10_eV": -0.2, "structures_in_r²SCAN+rVV10": {"surface_cell_ang": [[10.79, 0.0], [-5.39, 9.34]], "flat": {"shape": "planar", "raised_atoms": 0, "distances_between_neighbours_ang": [2.57, 2.57, 2.57], "each_atom's_nearest_in_the_slab_ang": ["Ru 2.52, Ru 2.52", "Ru 2.49", "Ru 2.52, Ru 2.52", "Ru 2.52, Ru 2.52"], "heights_over_the_clean_slab's_highest_atom_but_H_ang": [1.02, 1.26, 1.02, 1.02], "largest_move_of_a_slab_atom_but_H_ang": 0.1, "bader_charge_e": -0.75, "atoms'_Hirshfeld_moments_muB": [0.0, 0.0, 0.0, 0.0], "moment_of_the_cell_muB": 0.0, "work_function_eV": 4.91, "binding_within_the_cluster_lifted_off_and_frozen_eV": 8.12, "binding_of_that_frozen_cluster_to_the_slab_eV": 12.93, "distance_to_its_periodic_image_ang": 6.4, "atoms_from_its_middle_ang": ["Pt -2.22 1.28 -0.06", "Pt 0.00 0.00 0.18", "Pt 0.00 -2.56 -0.06", "Pt 2.22 1.28 -0.06"], "nearest_slab_atoms_ang": ["Ru 0.00 0.00 -2.31", "Ru 1.29 -2.38 -2.22", "Ru 2.71 0.07 -2.22", "Ru -2.71 0.07 -2.22", "Ru -1.42 2.31 -2.22", "Ru -1.29 -2.38 -2.22", "Ru 1.42 2.31 -2.22", "Ru 3.97 2.29 -2.15", "Ru 0.00 -4.59 -2.15", "Ru -3.98 2.29 -2.15", "O 2.78 -1.60 -1.10", "O 0.00 3.21 -1.10", "O -2.78 -1.61 -1.10"]}, "heaped": {"shape": "three-dimensional", "raised_atoms": 1, "distances_between_neighbours_ang": [2.57, 2.57, 2.57, 2.7, 2.7, 2.7], "each_atom's_nearest_in_the_slab_ang": ["Ru 2.58, Ru 2.58, Ru 2.66", "Ru 2.58, Ru 2.58, Ru 2.66", "Ru 2.58, Ru 2.58, Ru 2.66", "Ru 4.20"], "heights_over_the_clean_slab's_highest_atom_but_H_ang": [0.96, 0.96, 0.96, 3.01], "largest_move_of_a_slab_atom_but_H_ang": 0.13, "bader_charge_e": -0.54, "atoms'_Hirshfeld_moments_muB": [0.0, 0.0, 0.0, 0.0], "moment_of_the_cell_muB": 0.0, "work_function_eV": 4.98, "binding_within_the_cluster_lifted_off_and_frozen_eV": 10.82, "binding_of_that_frozen_cluster_to_the_slab_eV": 9.5, "distance_to_its_periodic_image_ang": 8.1, "atoms_from_its_middle_ang": ["Pt 1.35 0.78 -0.51", "Pt -1.35 0.78 -0.51", "Pt 0.00 -1.56 -0.51", "Pt 0.00 0.00 1.53"], "nearest_slab_atoms_ang": ["Ru -2.73 0.07 -2.57", "Ru -1.43 2.33 -2.57", "Ru -1.30 -2.40 -2.57", "Ru 2.73 0.07 -2.57", "Ru 1.30 -2.40 -2.57", "Ru 1.43 2.33 -2.57", "Ru 0.00 0.00 -2.67", "O 2.81 -1.62 -1.46", "O -2.81 -1.62 -1.46", "O 0.00 3.25 -1.46"]}, "reacted": {"shape": "planar", "distances_between_neighbours_ang": [2.56, 2.56, 2.67, 2.76], "each_atom's_nearest_in_the_slab_ang": ["Ru 2.57, Ru 2.61, Ru 2.64, O 2.93", "Ru 2.62, Ru 2.65, Ru 2.69", "O 2.04", "Ru 2.62, Ru 2.66, Ru 2.72"], "heights_over_the_clean_slab's_highest_atom_but_H_ang": [0.95, 0.99, 0.84, 1.01], "slab_bonds_parted": {"O–Ru": 2}, "largest_move_of_a_slab_atom_but_H_ang": 2.1, "bader_charge_e": -0.64, "atoms'_Hirshfeld_moments_muB": [0.0, 0.0, 0.0, 0.0], "moment_of_the_cell_muB": 0.0, "work_function_eV": 4.94, "distance_to_its_periodic_image_ang": 5.6, "atoms_from_its_middle_ang": ["Pt -0.87 -2.92 0.00", "Pt 0.25 -0.62 0.04", "Pt -0.96 1.85 -0.11", "Pt 1.58 1.69 0.06"], "nearest_slab_atoms_ang": ["O -2.96 2.02 -0.49", "Ru -0.93 3.33 -2.16", "Ru 0.37 -3.87 -2.04", "Ru -0.98 -1.43 -2.13", "Ru 0.46 0.84 -2.15", "Ru -2.44 0.81 -2.03", "Ru -2.25 -3.84 -2.05", "Ru 1.73 3.17 -2.15", "Ru 1.76 -1.41 -2.04", "Ru 3.03 0.83 -2.07", "O 1.89 -3.09 -0.96", "O -3.73 -3.00 -0.96", "O 4.46 1.64 -0.93"]}}, "lone_adatom": {"binding_against_the_free_atom_eV": {"r²SCAN+rVV10": 4.89, "RPBE": 3.92, "PBEsol": 5.14}, "in_r²SCAN+rVV10": {"each_atom's_nearest_in_the_slab_ang": ["Ru 2.56, Ru 2.56, Ru 2.56"], "heights_over_the_clean_slab's_highest_atom_but_H_ang": [0.97], "largest_move_of_a_slab_atom_but_H_ang": 0.06, "bader_charge_e": -0.26, "atoms'_Hirshfeld_moments_muB": [0.0], "moment_of_the_cell_muB": 0.0, "work_function_eV": 4.95}}, "free_atom's_unpaired_electrons": {"r²SCAN+rVV10": 2.0, "RPBE": 2.0, "PBEsol": 2.0}, "bulk_metal_cohesive_energy_eV": {"r²SCAN+rVV10": 6.11, "RPBE": 4.83, "PBEsol": 6.41}, "clean_slab_in_r²SCAN+rVV10": {"work_function_eV": 5.3}, "other_runs": "Those of the lone adatom, the clean slab and the other references are in this pair's record of two atoms, and each smaller cluster's in its own.", "notes_on_the_results": {"doubts": ["With 4 Pt a learned potential gave a lower structure that came too near its periodic image, such as an endless chain, so a larger cell may hold a lower and longer shape.", "With 2 and 4 Pt a reacted structure lies lower in r²SCAN+rVV10, so the intact ones that the energies use are only metastable.", "The program questioned the state or energy of the flat cluster of 3 in r²SCAN+rVV10 (unconfirmed_nonmagnetic_state) and the free atom in PBEsol (fractionally_occupied_shell).", "The clean slab is magnetic in r²SCAN+rVV10, which may be an artefact, and the energies there include whatever of that magnetism the metal quenches."]}, "run_times": ["relaxations with a learned potential, and not DFT, 5 runs (72 atoms): 1 to 22 s each on one shared H100.", "search for a cluster's structures on the learned potential PET-MAD-S v1.6.0 (72 atoms): 462 s on 8 vCPUs (AMD EPYC).", "search for a cluster's structures on the learned potential PET-OMat-S v1.0.0 (72 atoms): 411 s on 8 vCPUs (AMD EPYC).", "r²SCAN+rVV10 points of a first look at a cluster, in the DFT code, 14 runs (72 atoms): 67 to 372 s each on 8 vCPUs (AMD EPYC, Intel Xeon).", "r²SCAN+rVV10 points of a first look at a cluster (first steps chosen on PET-OMat-S v1.0.0, corrected to them), in the DFT code, 3 runs (72 atoms): 98 to 157 s each on 8 vCPUs (AMD EPYC, AMD EPYC 9755).", "r²SCAN+rVV10 points of a first look at a cluster (first steps chosen on PET-MAD-S v1.6.0, corrected to them), in the DFT code, 5 runs (72 atoms): 97 to 203 s each on 8 vCPUs (AMD EPYC, Intel Xeon).", "r²SCAN+rVV10 points that relax a cluster, with the search for lower states (first steps chosen on PET-OMat-S v1.0.0, corrected to them), in the DFT code (72 atoms): 4,415 s on 16 vCPUs (Intel Xeon).", "r²SCAN+rVV10 points that relax a cluster, with the search for lower states, in the DFT code, 2 runs (72 atoms): 1,776 to 4,714 s each on 16 vCPUs (AMD EPYC, Intel Xeon).", "r²SCAN+rVV10 points that relax a cluster, with the search for lower states (first steps chosen on PET-MAD-S v1.6.0, corrected to them), in the DFT code, 2 runs (72 atoms): 3,210 to 5,118 s each on 16 vCPUs (AMD EPYC, Intel Xeon).", "RPBE points that relax a cluster, with the search for lower states (first steps chosen on PET-OMat-S v1.0.0, corrected to them), in the DFT code (72 atoms): 381 s on 16 vCPUs (AMD EPYC).", "PBEsol points that relax a cluster, with the search for lower states (first steps chosen on PET-OMat-S v1.0.0, corrected to them), in the DFT code (72 atoms): 345 s on 16 vCPUs (AMD EPYC).", "r²SCAN+rVV10 single points of a cluster lifted off its slab, with the search for lower states, in the DFT code, 2 runs (4 atoms): 495 to 780 s each on 8 vCPUs (AMD EPYC 9755, Intel Xeon).", "RPBE points that relax a cluster, with the search for lower states (first steps chosen on PET-MAD-S v1.6.0, corrected to them), in the DFT code (72 atoms): 873 s on 16 vCPUs (Intel Xeon).", "PBEsol points that relax a cluster, with the search for lower states (first steps chosen on PET-MAD-S v1.6.0, corrected to them), in the DFT code (72 atoms): 366 s on 16 vCPUs (AMD EPYC)."]}